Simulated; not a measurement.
{"formula": "FrNbTe3", "space_group": "P6_3mc", "property": "Bader charges", "method": {"name": "r²SCAN+rVV10, with Bader's analysis of the density", "program": "our DFT code", "known_error": "In our tests on over 100 crystals, our DFT code's and VASP's mean charges of an element differed by 0.01 e in the median, and by about 0.3 e at most, in perchlorates, where our DFT code's match a calculation with all the electrons."}, "notes": ["A Bader charge is not an oxidation state: in a salt it's usually smaller, and in an alloy it also counts how the atoms share the space.", "Our own script averages the atoms' charges, and gives any maximum of the density on a bond between two like atoms of a non-metal or metalloid to those atoms.", "Electrons between the atoms, as in an electride, count as an atom's unless the density has a maximum there.", "The values leave out spin–orbit coupling.", "The remaining notes are on the crystal's structure and ground state.", "Nearly all the compounds of Fr from which the hull is built are copies of like elements' compounds, so a missing competing phase is likelier than usual."], "structure": {"cell": {"a": 8.151, "c": 6.356}, "sites": [["Fr", "2b", "1/3", "2/3", 0], ["Nb", "2a", 0, 0, 0.2202], ["Te", "6c", 0.1637, 0.8363, 0.4968]], "relaxed_in": "r²SCAN+rVV10", "starting_structure": "a guess, made by putting other elements into another crystal's structure, with its cell estimated from like compounds, by learned potentials and a fit to DFT's volumes"}, "values": {"mean_charges_e": {"Fr": 0.79, "Nb": 1.35, "Te": -0.71}, "mean_basin_volumes_Å3": {"Fr": 41.1, "Nb": 15.2, "Te": 42.2}}, "ground_state": {"method": "r²SCAN+rVV10", "program": "our DFT code", "energy_above_hull_meV_per_atom": 0, "magnetic_order": "none"}, "notes_on_the_results": {"notes": ["The remaining notes are on the crystal's structure and ground state.", "Spin–orbit coupling takes the ground state's density of states at the Fermi level from 0.25 to 0.20 per eV per atom."]}, "run_times": {"this_property": ["Our DFT code, r²SCAN+rVV10 single point with Bader charges (10 atoms, 288 k-points): 81 s on 4 vCPUs (Intel Xeon)."]}}